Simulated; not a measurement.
{"material": "P-4m2 HgCdTe₂(001) [zincblende (100)] on Pnma YF₃(010)", "family": "junctions of semiconductors and insulators", "design": {"substrate": "YF3", "film": "HgCdTe2", "fit": 1}, "method": "One abrupt interface between two stoichiometric slabs in vacuum, at 0 K, with the film strained to the substrate. Indices are on the axes of each space group's standard setting. Each crystal was relaxed beforehand in r²SCAN+rVV10 in VASP. The learned potential PET-MAD ranked its faces and endings, and with D3 chose the arrangement, and but for magnetic metals and some other magnets set the film's thinning and inner displacements and each slab's far face, which DFT holds as they are. r²SCAN+rVV10 in our DFT code (PAW, 480 eV, dipole correction) relaxed up to 6 Å on each side of the interface, and the same atoms of each slab alone, for up to three pairs of endings. The values are those of the pair with the highest work of separation less the cost of its two cuts, which is the potential's less what the bare slabs gain in DFT. Band edges are those of the unstrained bulk crystals in HSE06, plus any spin–orbit shift from r²SCAN in VASP, lined up by the atoms' potentials in each slab's middle, and followed to the interface along any field there.", "check_against_measurements": {"summary": "The valence offsets were compared with published measurements on 103 pairs, whatever face was measured, and the conduction offsets on 40, many of them derived from measured gaps. They were 0.91 and 0.93 eV off (root mean square). Half of the valence offsets were within 0.38 eV, but 19 missed by over 1 eV, and the worst by 3.9 eV. Sorted afterwards, those with a face that is said to be made neutral by a partly filled plane, or with a warning of a field, did no better than predicting no change, and those with a gap of over 6 eV were about 1.2 eV off. The work and the dipole are unchecked. About a fifth of the library was added after this comparison: most of its magnets, ordered alloys and semimetals, every crystal of over 24 atoms, and those with Pr, Nd or a noble gas.", "properties": {"valence offset": {"bar": "missed, with a mean error in a change of 0.92 eV, against a bar of 0.35 and 1.76 for predicting no change", "least_change_taken_as_resolved": "0.95 eV"}, "conduction offset": {"bar": "missed, with a mean error in a change of 0.70 eV, against a bar of 0.35 and 1.42 for predicting no change", "least_change_taken_as_resolved": "0.95 eV"}}}, "warnings": ["Spin–orbit coupling may close or invert HgCdTe₂'s gap, which these edges don't allow for, so they may be out by a few tenths of an eV.", "Under this face, HgCdTe₂'s ordered cell has planes with unlike shares of Hg and Cd, where a random alloy's are alike. So its bare levels and the values belong to this ordering and ending, and needn't be the alloy's.", "HgCdTe₂ is a small ordered cell, which stands for a crystal whose mixed atoms are usually disordered. Its gap and band edges may differ from a random one's by a few tenths of an eV.", "Nothing tests how far the two crystals would react in time, or whether this interface could be grown. Other faces, endings or oxygen contents can give very different values."], "caution": "Some of these results are doubtful; see the notes after them.", "substrate": {"formula": "YF3", "space_group": "Pnma", "lattice_lengths_A": [6.37, 6.835, 4.34], "face": "(010)", "cells_in_the_ending": 1, "outer_planes_before_relaxing": "F₂, Y₂F₂ at 1.3 Å, F₂ at 2.6 Å", "on_the_relaxed_bare_face": "each element's outermost atom lies at a depth of 0.0 Å for F and 1.3 Å for Y", "hse06_gap_eV": 10.31, "r2scan_rvv10_gap_without_spin_orbit_coupling_eV": 8.72, "spin_orbit_coupling_included": true, "bare_ionisation_energy_eV": 10.78, "bare_electron_affinity_eV": 0.47}, "film": {"formula": "HgCdTe2", "space_group": "P-4m2", "lattice_lengths_A": [4.609, 4.609, 6.555], "face": "(001)", "cells_in_the_ending": 2, "outer_planes_before_relaxing": "Hg, Te₂ at 1.6 Å", "on_the_relaxed_bare_face": "each element's outermost atom lies at a depth of 0.0 Å for Hg, 0.1 Å for Te and 1.8 Å for Cd", "note": "The lattice lengths are the unstrained crystal's, and the bare levels the strained film's.", "hse06_gap_eV": 0.43, "r2scan_rvv10_gap_without_spin_orbit_coupling_eV": 0.29, "spin_orbit_coupling_included": true, "bare_ionisation_energy_eV": 5.05, "bare_electron_affinity_eV": 4.62}, "fit": "4 cells of HgCdTe₂(001) on 3 of YF₃(010), with [1-10] along [100], in 82.9 Å² and 208 atoms; the film is strained by −0.1% and −2.3% in the plane and +1.8% along its normal", "values": {"valence_offset_eV": 5.73, "conduction_offset_eV": -4.15, "work_of_separation_J_per_m2": 0.22, "shortest_distance_across_A": 2.79, "interface_dipole_eV": 0.0, "alignment": "straddling (type I), with the lower conduction edge in HgCdTe₂ and the higher valence edge in HgCdTe₂"}, "standard_errors": {}, "definitions": {"valence_offset_eV": "The film's valence edge less the substrate's.", "conduction_offset_eV": "The film's conduction edge less the substrate's.", "work_of_separation_J_per_m2": "The energy to part the interface into two relaxed slabs, with the film still strained.", "shortest_distance_across_A": "The shortest distance between an atom of the substrate and one of the film.", "interface_dipole_eV": "How far joining raises the film's levels against the substrate's, from where a common vacuum level puts them."}, "search": ["the learned potential PET-MAD, with D3's dispersion, relaxed 32 placings, and has a work of separation of 0.23 J/m² for this one", "YF₃ ends, before relaxing and in one cell of its face, in F₂, Y₂F₂ at 1.3 Å, F₂ at 2.6 Å", "HgCdTe₂(001) is made neutral by a partly filled outer plane, and ends, before relaxing and in 2 cells of its face, in Hg, Te₂ at 1.6 Å", "HgCdTe₂'s indices are on its ordered cell's axes, and its (001) is the (100) face of its parent zincblende"], "other_endings": [], "bonding": "shortest distance across 2.79 Å (Hg–F, the film's atom first); contacts within 1.17 times their covalent radii and 0.7 Å of both atoms' shortest: none", "structure": {"cell_A": [[0.0, 6.37, 0.0], [-13.019, 0.0, 0.0], [0.0, 0.0, 60.48]], "symbols": "F F Y Y F F F F F F Y Y F F F F F F Y Y F F F F F F Y Y F F F F F F Y Y F F F F F F Y Y F F F F F F Y Y F F F F F F Y Y F F F F F F Y Y F F F F F F Y Y F F F F F F Y Y F F F F F F Y Y F F F F F F Y Y F F F F F F Y Y F F F F F F Y Y F F F F F F Y Y F F F F F F Y Y F F F F F F Y Y F F F F Hg Te Te Cd Cd Te Te Hg Hg Te Te Cd Cd Te Te Hg Hg Te Te Cd Cd Te Te Hg Hg Te Te Cd Cd Te Te Hg Hg Te Te Cd Cd Te Te Hg Hg Te Te Cd Cd Te Te Hg Hg Te Te Cd Cd Te Te Hg Hg Te Te Cd Cd Te Te Hg", "substrate_atoms": 144, "positions_from_the_learned_potential_A": [[-5.91, 4.19, 7.19], [-4.94, 1.01, 7.19], [-4.68, 5.56, 8.45], [-6.17, 2.38, 8.46], [-8.23, 3.32, 8.41], [-6.95, 0.13, 8.41], [-4.89, 1.05, 9.77], [-5.96, 4.24, 9.77], [-8.16, 5.33, 10.61], [-7.03, 2.14, 10.61], [-8.41, 0.84, 11.9], [-6.79, 4.02, 11.9], [-4.71, 3.05, 11.91], [-6.14, 6.23, 11.91], [-7.02, 2.13, 13.19], [-8.17, 5.31, 13.19], [-6.0, 4.24, 14.05], [-4.85, 1.06, 14.05], [-4.61, 5.54, 15.33], [-6.24, 2.35, 15.33], [-8.31, 3.32, 15.33], [-6.88, 0.13, 15.33], [-4.85, 1.06, 16.6], [-6.0, 4.24, 16.6], [-8.17, 5.31, 17.47], [-7.02, 2.13, 17.47], [-8.41, 0.83, 18.74], [-6.78, 4.02, 18.74], [-4.71, 3.05, 18.74], [-6.14, 6.24, 18.74], [-7.02, 2.13, 20.02], [-8.17, 5.31, 20.02], [-6.0, 4.24, 20.88], [-4.85, 1.06, 20.88], [-4.61, 5.53, 22.15], [-6.24, 2.34, 22.15], [-8.31, 3.32, 22.17], [-6.88, 0.13, 22.17], [-4.86, 1.05, 23.46], [-6.0, 4.23, 23.45], [-8.13, 5.32, 24.32], [-7.07, 2.12, 24.3], [-8.33, 0.8, 25.64], [-6.83, 3.98, 25.58], [-4.76, 3.08, 25.61], [-6.06, 6.24, 25.66], [-7.03, 2.18, 26.86], [-8.02, 5.32, 26.92], [-1.57, 4.19, 7.19], [-0.6, 1.01, 7.19], [-0.34, 5.56, 8.45], [-1.83, 2.38, 8.46], [-3.89, 3.32, 8.41], [-2.61, 0.13, 8.41], [-0.55, 1.05, 9.77], [-1.62, 4.24, 9.77], [-3.82, 5.33, 10.61], [-2.69, 2.14, 10.61], [-4.07, 0.84, 11.9], [-2.45, 4.02, 11.9], [-0.37, 3.05, 11.91], [-1.8, 6.23, 11.91], [-2.68, 2.13, 13.19], [-3.83, 5.31, 13.19], [-1.66, 4.24, 14.05], [-0.51, 1.06, 14.05], [-0.27, 5.54, 15.33], [-1.9, 2.35, 15.33], [-3.97, 3.32, 15.33], [-2.54, 0.13, 15.33], [-0.51, 1.06, 16.6], [-1.66, 4.24, 16.6], [-3.83, 5.31, 17.47], [-2.68, 2.13, 17.47], [-4.07, 0.83, 18.74], [-2.44, 4.02, 18.74], [-0.37, 3.05, 18.74], [-1.8, 6.24, 18.74], [-2.68, 2.13, 20.02], [-3.83, 5.31, 20.02], [-1.66, 4.24, 20.88], [-0.51, 1.06, 20.88], [-0.27, 5.53, 22.16], [-1.9, 2.35, 22.15], [-3.97, 3.32, 22.17], [-2.54, 0.13, 22.17], [-0.51, 1.04, 23.46], [-1.64, 4.23, 23.47], [-3.8, 5.33, 24.29], [-2.7, 2.13, 24.29], [-4.0, 0.83, 25.58], [-2.52, 4.01, 25.59], [-0.45, 3.07, 25.68], [-1.73, 6.25, 25.64], [-2.79, 2.21, 26.86], [-3.73, 5.4, 26.87], [-10.25, 4.19, 7.19], [-9.28, 1.01, 7.19], [-9.02, 5.56, 8.45], [-10.51, 2.38, 8.46], [-12.57, 3.32, 8.41], [-11.29, 0.13, 8.41], [-9.23, 1.05, 9.77], [-10.3, 4.24, 9.77], [-12.5, 5.33, 10.61], [-11.37, 2.14, 10.61], [-12.75, 0.84, 11.9], [-11.13, 4.02, 11.9], [-9.05, 3.05, 11.91], [-10.48, 6.23, 11.91], [-11.36, 2.13, 13.19], [-12.51, 5.31, 13.19], [-10.34, 4.24, 14.05], [-9.19, 1.06, 14.05], [-8.95, 5.54, 15.33], [-10.58, 2.35, 15.33], [-12.65, 3.32, 15.33], [-11.22, 0.13, 15.33], [-9.19, 1.06, 16.6], [-10.34, 4.24, 16.6], [-12.51, 5.31, 17.47], [-11.36, 2.13, 17.47], [-12.75, 0.83, 18.74], [-11.12, 4.02, 18.74], [-9.05, 3.05, 18.74], [-10.48, 6.24, 18.74], [-11.36, 2.13, 20.02], [-12.51, 5.31, 20.02], [-10.34, 4.24, 20.88], [-9.19, 1.06, 20.88], [-8.96, 5.53, 22.16], [-10.57, 2.35, 22.16], [-12.65, 3.32, 22.17], [-11.21, 0.13, 22.17], [-9.21, 1.03, 23.49], [-10.32, 4.22, 23.49], [-12.46, 5.31, 24.31], [-11.4, 2.13, 24.31], [-12.7, 0.82, 25.59], [-11.18, 3.98, 25.63], [-9.12, 3.03, 25.71], [-10.38, 6.2, 25.73], [-11.48, 2.13, 26.88], [-12.47, 5.37, 26.89], [-3.14, 2.35, 53.29], [-11.52, 0.5, 53.18], [-1.26, 4.2, 53.17], [-3.14, 5.53, 51.45], [-12.91, 2.35, 51.46], [-1.52, 0.76, 49.79], [-11.26, 3.92, 49.79], [-3.13, 2.34, 48.11], [-12.9, 5.52, 48.11], [-11.27, 0.75, 46.44], [-1.5, 3.93, 46.44], [-3.13, 5.52, 44.78], [-12.9, 2.34, 44.78], [-1.5, 0.75, 43.11], [-11.27, 3.93, 43.11], [-3.13, 2.34, 41.44], [-12.9, 5.52, 41.44], [-11.27, 0.75, 39.76], [-1.5, 3.93, 39.76], [-3.13, 5.52, 38.1], [-12.9, 2.34, 38.1], [-1.5, 0.75, 36.44], [-11.27, 3.93, 36.44], [-3.13, 2.34, 34.76], [-12.9, 5.52, 34.76], [-11.29, 0.75, 33.12], [-1.5, 3.94, 33.08], [-3.14, 5.5, 31.36], [-12.9, 2.33, 31.41], [-1.71, 0.95, 29.69], [-10.95, 3.66, 29.78], [-12.84, 5.49, 29.62], [-9.65, 2.35, 53.29], [-5.01, 0.5, 53.18], [-7.77, 4.2, 53.17], [-9.65, 5.53, 51.45], [-6.4, 2.35, 51.46], [-8.02, 0.76, 49.79], [-4.76, 3.92, 49.79], [-9.64, 2.34, 48.11], [-6.39, 5.52, 48.11], [-4.76, 0.75, 46.44], [-8.01, 3.93, 46.44], [-9.64, 5.52, 44.78], [-6.39, 2.34, 44.78], [-8.01, 0.75, 43.11], [-4.76, 3.93, 43.11], [-9.64, 2.34, 41.44], [-6.39, 5.52, 41.44], [-4.76, 0.75, 39.76], [-8.01, 3.93, 39.76], [-9.64, 5.52, 38.1], [-6.39, 2.34, 38.1], [-8.01, 0.75, 36.44], [-4.76, 3.93, 36.44], [-9.64, 2.34, 34.76], [-6.39, 5.52, 34.76], [-4.76, 0.72, 33.08], [-7.99, 3.93, 33.12], [-9.64, 5.53, 31.47], [-6.38, 2.34, 31.42], [-8.33, 1.03, 29.77], [-4.59, 3.69, 29.66], [-6.48, 5.53, 29.57]], "relaxed_positions_A": [[-5.91, 4.19, 7.19], [-4.94, 1.01, 7.19], [-4.68, 5.56, 8.45], [-6.17, 2.38, 8.46], [-8.23, 3.32, 8.41], [-6.95, 0.13, 8.41], [-4.89, 1.05, 9.77], [-5.96, 4.24, 9.77], [-8.16, 5.33, 10.61], [-7.03, 2.14, 10.61], [-8.41, 0.84, 11.9], [-6.79, 4.02, 11.9], [-4.71, 3.05, 11.91], [-6.14, 6.23, 11.91], [-7.02, 2.13, 13.19], [-8.17, 5.31, 13.19], [-6.0, 4.24, 14.05], [-4.85, 1.06, 14.05], [-4.61, 5.54, 15.33], [-6.24, 2.35, 15.33], [-8.31, 3.32, 15.33], [-6.88, 0.13, 15.33], [-4.85, 1.06, 16.6], [-6.0, 4.24, 16.6], [-8.17, 5.31, 17.47], [-7.02, 2.13, 17.47], [-8.41, 0.83, 18.74], [-6.78, 4.02, 18.74], [-4.71, 3.05, 18.74], [-6.14, 6.24, 18.74], [-7.02, 2.13, 20.02], [-8.17, 5.31, 20.02], [-6.0, 4.24, 20.88], [-4.85, 1.06, 20.88], [-4.62, 5.54, 22.16], [-6.23, 2.35, 22.16], [-8.31, 3.32, 22.16], [-6.89, 0.14, 22.15], [-4.87, 1.05, 23.45], [-5.99, 4.23, 23.44], [-8.13, 5.32, 24.3], [-7.08, 2.12, 24.27], [-8.33, 0.79, 25.64], [-6.83, 3.98, 25.58], [-4.76, 3.08, 25.59], [-6.06, 6.23, 25.64], [-7.02, 2.16, 26.82], [-8.04, 5.31, 26.87], [-1.57, 4.19, 7.19], [-0.6, 1.01, 7.19], [-0.34, 5.56, 8.45], [-1.83, 2.38, 8.46], [-3.89, 3.32, 8.41], [-2.61, 0.13, 8.41], [-0.55, 1.05, 9.77], [-1.62, 4.24, 9.77], [-3.82, 5.33, 10.61], [-2.69, 2.14, 10.61], [-4.07, 0.84, 11.9], [-2.45, 4.02, 11.9], [-0.37, 3.05, 11.91], [-1.8, 6.23, 11.91], [-2.68, 2.13, 13.19], [-3.83, 5.31, 13.19], [-1.66, 4.24, 14.05], [-0.51, 1.06, 14.05], [-0.27, 5.54, 15.33], [-1.9, 2.35, 15.33], [-3.97, 3.32, 15.33], [-2.54, 0.13, 15.33], [-0.51, 1.06, 16.6], [-1.66, 4.24, 16.6], [-3.83, 5.31, 17.47], [-2.68, 2.13, 17.47], [-4.07, 0.83, 18.74], [-2.44, 4.02, 18.74], [-0.37, 3.05, 18.74], [-1.8, 6.24, 18.74], [-2.68, 2.13, 20.02], [-3.83, 5.31, 20.02], [-1.66, 4.24, 20.88], [-0.51, 1.06, 20.88], [-0.28, 5.54, 22.16], [-1.89, 2.35, 22.16], [-3.97, 3.33, 22.15], [-2.54, 0.14, 22.15], [-0.52, 1.04, 23.45], [-1.64, 4.24, 23.45], [-3.8, 5.33, 24.26], [-2.71, 2.14, 24.26], [-4.0, 0.82, 25.58], [-2.52, 4.01, 25.58], [-0.45, 3.06, 25.64], [-1.74, 6.25, 25.6], [-2.78, 2.2, 26.81], [-3.73, 5.39, 26.84], [-10.25, 4.19, 7.19], [-9.28, 1.01, 7.19], [-9.02, 5.56, 8.45], [-10.51, 2.38, 8.46], [-12.57, 3.32, 8.41], [-11.29, 0.13, 8.41], [-9.23, 1.05, 9.77], [-10.3, 4.24, 9.77], [-12.5, 5.33, 10.61], [-11.37, 2.14, 10.61], [-12.75, 0.84, 11.9], [-11.13, 4.02, 11.9], [-9.05, 3.05, 11.91], [-10.48, 6.23, 11.91], [-11.36, 2.13, 13.19], [-12.51, 5.31, 13.19], [-10.34, 4.24, 14.05], [-9.19, 1.06, 14.05], [-8.95, 5.54, 15.33], [-10.58, 2.35, 15.33], [-12.65, 3.32, 15.33], [-11.22, 0.13, 15.33], [-9.19, 1.06, 16.6], [-10.34, 4.24, 16.6], [-12.51, 5.31, 17.47], [-11.36, 2.13, 17.47], [-12.75, 0.83, 18.74], [-11.12, 4.02, 18.74], [-9.05, 3.05, 18.74], [-10.48, 6.24, 18.74], [-11.36, 2.13, 20.02], [-12.51, 5.31, 20.02], [-10.34, 4.24, 20.88], [-9.19, 1.06, 20.88], [-8.96, 5.54, 22.17], [-10.56, 2.35, 22.17], [-12.64, 3.32, 22.15], [-11.22, 0.14, 22.15], [-9.22, 1.03, 23.48], [-10.31, 4.22, 23.48], [-12.45, 5.31, 24.28], [-11.4, 2.13, 24.28], [-12.7, 0.81, 25.58], [-11.19, 3.97, 25.62], [-9.12, 3.02, 25.67], [-10.39, 6.19, 25.69], [-11.47, 2.12, 26.83], [-12.48, 5.36, 26.84], [-3.14, 2.34, 53.27], [-11.53, 0.49, 53.15], [-1.27, 4.2, 53.14], [-3.15, 5.53, 51.42], [-12.91, 2.34, 51.43], [-1.52, 0.75, 49.76], [-11.27, 3.91, 49.76], [-3.14, 2.33, 48.09], [-12.9, 5.52, 48.09], [-11.28, 0.74, 46.41], [-1.51, 3.93, 46.41], [-3.14, 5.52, 44.75], [-12.9, 2.33, 44.75], [-1.51, 0.74, 43.09], [-11.28, 3.93, 43.09], [-3.14, 2.33, 41.41], [-12.9, 5.52, 41.41], [-11.28, 0.74, 39.74], [-1.51, 3.93, 39.74], [-3.14, 5.52, 38.07], [-12.9, 2.33, 38.07], [-1.51, 0.74, 36.41], [-11.28, 3.93, 36.41], [-3.14, 2.33, 34.74], [-12.9, 5.52, 34.74], [-11.29, 0.74, 33.09], [-1.51, 3.94, 33.05], [-3.16, 5.5, 31.35], [-12.9, 2.33, 31.41], [-1.71, 0.96, 29.67], [-10.96, 3.67, 29.75], [-12.84, 5.5, 29.61], [-9.65, 2.34, 53.27], [-5.02, 0.49, 53.15], [-7.78, 4.2, 53.14], [-9.66, 5.53, 51.42], [-6.4, 2.34, 51.43], [-8.03, 0.75, 49.76], [-4.76, 3.91, 49.76], [-9.65, 2.33, 48.09], [-6.39, 5.52, 48.09], [-4.77, 0.74, 46.41], [-8.02, 3.93, 46.41], [-9.65, 5.52, 44.75], [-6.39, 2.33, 44.75], [-8.02, 0.74, 43.09], [-4.77, 3.93, 43.09], [-9.65, 2.33, 41.41], [-6.39, 5.52, 41.41], [-4.77, 0.74, 39.74], [-8.02, 3.93, 39.74], [-9.65, 5.52, 38.07], [-6.39, 2.33, 38.07], [-8.02, 0.74, 36.41], [-4.77, 3.93, 36.41], [-9.65, 2.33, 34.74], [-6.39, 5.52, 34.74], [-4.77, 0.72, 33.05], [-8.0, 3.93, 33.09], [-9.64, 5.53, 31.45], [-6.4, 2.34, 31.41], [-8.33, 1.02, 29.73], [-4.59, 3.68, 29.64], [-6.47, 5.53, 29.49]], "largest_force_eV_per_A": 0.052}, "notes_on_the_results": {"warnings": ["HgCdTe₂'s bare levels, and so the dipole, are those of its partly filled plane, and may be far from a real surface's. So may the line-up, where the crystals hardly bond.", "The joined cell has rearranged, moving an atom of Hg in HgCdTe₂ by 1.5 Å, and another search could end elsewhere.", "Alone, the slab of HgCdTe₂ has rearranged, moving an atom of Hg by 1.5 Å, much as in the joined cell. Its bare levels are that slab's, and the work is measured against it."]}, "run_times": ["structure search with the learned potential PET-MAD and D3 (208 atoms): 338 s on 16 vCPUs (Intel Xeon).", "r²SCAN+rVV10 potentials and edges of a bulk crystal in our DFT code, 2 runs (4 to 16 atoms): 4 to 5 s each on 16 vCPUs (AMD EPYC).", "HSE06 band edges of a bulk crystal in our DFT code, 2 runs (4 to 16 atoms): 8 to 9 s each on 16 vCPUs (AMD EPYC, Intel Xeon).", "r²SCAN+rVV10 relaxation of a slab in our DFT code, 3 runs (64 to 208 atoms): 81 to 2,799 s each on 16 vCPUs (AMD EPYC, Intel Xeon).", "r²SCAN+rVV10 single point of a slab in our DFT code, 3 runs (64 to 208 atoms): 80 to 294 s each on 16 vCPUs (AMD EPYC, Intel Xeon)."]}